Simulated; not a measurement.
{"series": "Ordered monolayers: R = butyl; bare W(110); 3.54 molecules per nm²", "what_changes": "the head", "about": "These values are gathered from the members' own records, and the series may have further members that aren't given here. A pair of members is compared in the methods that have both. The methods disagree on it if two put it in opposite orders, each by more than any stated margin, and it's otherwise too close to tell if one is within that margin. Signs are counted likewise. A percentage is null where the mean size is within the margin. Agreement between methods doesn't show that they're right.", "quantities": [{"quantity": "the energy of the equation, per molecule, in eV", "methods_and_checks": ["Plane-wave PAW DFT in VASP 6.6.1, at 0 K with no vibrations. rev-vdW-DF2 relaxed the structures, and r²SCAN+rVV10, optB88-vdW and BEEF-vdW are single points on those. These calculations missed our marks against measured monolayers, as their changes of work function are off by 69 to 87%, mostly too negative, and their energies are unchecked. A second, harder search of 55 random layers found a packing over 0.1 eV lower for 3 of them, by up to 0.3 eV (16%). It moved their changes of work function, which depend strongly on the packing, by about 0.14 eV (12%) on average, and by up to 1.6 eV."], "members": [{"member": "R–C≡CH → RCC* + ½ H₂", "rev-vdW-DF2": -4.1, "r²SCAN+rVV10": -4.42, "optB88-vdW": -3.99, "BEEF-vdW": -3.64}, {"member": "R–NH₂ → RNH₂*", "rev-vdW-DF2": -1.47, "r²SCAN+rVV10": -1.55, "optB88-vdW": -1.58, "BEEF-vdW": -1.08}, {"member": "R–OH → RO* + ½ H₂", "rev-vdW-DF2": -1.89, "r²SCAN+rVV10": -1.99, "optB88-vdW": -2.04, "BEEF-vdW": -1.46}, {"member": "R–PO(OH)₂ → RPO₃* + H₂", "rev-vdW-DF2": -3.6, "r²SCAN+rVV10": -3.79, "optB88-vdW": -3.85, "BEEF-vdW": -3.17}, {"member": "R–PO(OH)₂ → RPO₃H* + ½ H₂", "rev-vdW-DF2": -2.94, "r²SCAN+rVV10": -3.15, "optB88-vdW": -3.16, "BEEF-vdW": -2.44}, {"member": "R–SH → RS* + ½ H₂", "rev-vdW-DF2": -2.7, "r²SCAN+rVV10": -2.87, "optB88-vdW": -2.71, "BEEF-vdW": -2.32}, {"member": "R–SO₃H → RSO₃* + ½ H₂", "rev-vdW-DF2": -2.65, "r²SCAN+rVV10": -2.88, "optB88-vdW": -2.85, "BEEF-vdW": -2.21}], "agreement": {"margin": 0.1, "all methods": {"on_each_member's_sign": {"agree": 7, "disagree": 0}, "on_each_pair's_order": {"agree": 20, "disagree": 1}}, "r²SCAN+rVV10 against rev-vdW-DF2": {"on_each_member's_sign": {"agree": 7, "disagree": 0}, "on_each_pair's_order": {"agree": 20, "disagree": 0, "too_close_to_tell": 1}, "mean_difference": -0.186, "mean_absolute_difference_as_percent_of_the_mean_size": 6.7, "mean_absolute_difference_in_changes_between_members_as_percent_of_their_mean_size": 8.8}, "optB88-vdW against rev-vdW-DF2": {"on_each_member's_sign": {"agree": 7, "disagree": 0}, "on_each_pair's_order": {"agree": 20, "disagree": 0, "too_close_to_tell": 1}, "mean_difference": -0.119, "mean_absolute_difference_as_percent_of_the_mean_size": 5.4, "mean_absolute_difference_in_changes_between_members_as_percent_of_their_mean_size": 13.7}, "BEEF-vdW against rev-vdW-DF2": {"on_each_member's_sign": {"agree": 7, "disagree": 0}, "on_each_pair's_order": {"agree": 20, "disagree": 0, "too_close_to_tell": 1}, "mean_difference": 0.433, "mean_absolute_difference_as_percent_of_the_mean_size": 15.7, "mean_absolute_difference_in_changes_between_members_as_percent_of_their_mean_size": 4.4}}}, {"quantity": "the change of work function, in eV", "methods_and_checks": ["Plane-wave PAW DFT in VASP 6.6.1, at 0 K with no vibrations. rev-vdW-DF2 relaxed the structures, and r²SCAN+rVV10, optB88-vdW and BEEF-vdW are single points on those. These calculations missed our marks against measured monolayers, as their changes of work function are off by 69 to 87%, mostly too negative, and their energies are unchecked. A second, harder search of 55 random layers found a packing over 0.1 eV lower for 3 of them, by up to 0.3 eV (16%). It moved their changes of work function, which depend strongly on the packing, by about 0.14 eV (12%) on average, and by up to 1.6 eV."], "members": [{"member": "R–C≡CH → RCC* + ½ H₂", "rev-vdW-DF2": -1.1, "r²SCAN+rVV10": -1.22, "optB88-vdW": -1.06, "BEEF-vdW": -1.01}, {"member": "R–NH₂ → RNH₂*", "rev-vdW-DF2": -2.56, "r²SCAN+rVV10": -2.69, "optB88-vdW": -2.56, "BEEF-vdW": -2.53}, {"member": "R–OH → RO* + ½ H₂", "rev-vdW-DF2": -2.0, "r²SCAN+rVV10": -2.13, "optB88-vdW": -1.98, "BEEF-vdW": -1.96}, {"member": "R–PO(OH)₂ → RPO₃* + H₂", "rev-vdW-DF2": -1.56, "r²SCAN+rVV10": -1.62, "optB88-vdW": -1.5, "BEEF-vdW": -1.43}, {"member": "R–PO(OH)₂ → RPO₃H* + ½ H₂", "rev-vdW-DF2": -2.24, "r²SCAN+rVV10": -2.38, "optB88-vdW": -2.21, "BEEF-vdW": -2.16}, {"member": "R–SH → RS* + ½ H₂", "rev-vdW-DF2": -1.75, "r²SCAN+rVV10": -1.86, "optB88-vdW": -1.71, "BEEF-vdW": -1.65}, {"member": "R–SO₃H → RSO₃* + ½ H₂", "rev-vdW-DF2": -3.02, "r²SCAN+rVV10": -3.17, "optB88-vdW": -2.99, "BEEF-vdW": -2.92}], "agreement": {"margin": 0.3, "all methods": {"on_each_member's_sign": {"agree": 7, "disagree": 0}, "on_each_pair's_order": {"agree": 18, "disagree": 0, "too_close_to_tell": 3}}, "r²SCAN+rVV10 against rev-vdW-DF2": {"on_each_member's_sign": {"agree": 7, "disagree": 0}, "on_each_pair's_order": {"agree": 18, "disagree": 0, "too_close_to_tell": 3}, "mean_difference": -0.12, "mean_absolute_difference_as_percent_of_the_mean_size": 5.9, "mean_absolute_difference_in_changes_between_members_as_percent_of_their_mean_size": 4.1}, "optB88-vdW against rev-vdW-DF2": {"on_each_member's_sign": {"agree": 7, "disagree": 0}, "on_each_pair's_order": {"agree": 18, "disagree": 0, "too_close_to_tell": 3}, "mean_difference": 0.0314, "mean_absolute_difference_as_percent_of_the_mean_size": 1.5, "mean_absolute_difference_in_changes_between_members_as_percent_of_their_mean_size": 2.8}, "BEEF-vdW against rev-vdW-DF2": {"on_each_member's_sign": {"agree": 7, "disagree": 0}, "on_each_pair's_order": {"agree": 18, "disagree": 0, "too_close_to_tell": 3}, "mean_difference": 0.0814, "mean_absolute_difference_as_percent_of_the_mean_size": 4.0, "mean_absolute_difference_in_changes_between_members_as_percent_of_their_mean_size": 5.3}}}]}